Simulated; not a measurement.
{"material": "Pm-3m TiIr₃(100) on Cm InGa₃N₄(010) [wurtzite (11-20)]", "family": "metals on semiconductors and insulators", "design": {"substrate": "InGa3N4", "film": "TiIr3", "fit": 1}, "method": "One abrupt interface between two stoichiometric slabs in vacuum, at 0 K, with the film strained to the substrate. Indices are on the axes of each space group's standard setting. Each crystal was relaxed beforehand in r²SCAN+rVV10 in VASP. The learned potential PET-MAD ranked its faces and endings, and with D3 chose the arrangement, and but for magnetic metals and some other magnets set the film's thinning and inner displacements and each slab's far face, which DFT holds as they are. r²SCAN+rVV10 in our DFT code (PAW, 480 eV, dipole correction) relaxed up to 6 Å on each side of the interface, and the same atoms of each slab alone, for up to three pairs of endings. The values are those of the pair with the highest work of separation less the cost of its two cuts, which is the potential's less what the bare slabs gain in DFT. Band edges are those of the unstrained bulk crystals in HSE06, plus any spin–orbit shift from r²SCAN in VASP, lined up by the atoms' potentials in each slab's middle, and followed to the interface along any field there.", "check_against_measurements": {"summary": "The barriers were compared with published measurements on 249 pairs, whatever face was measured and with a pair's two barriers related by its measured gap, and were 0.45 eV off for electrons and 0.53 for holes (root mean square), with the largest misses on wide gaps. Their differences between two substrates under one metal beat predicting none, though for electrons only narrowly without the gaps of over 5 eV, but those between two metals on one substrate didn't: they were 0.44 eV off against 0.38, though 70% of those measured at 0.2 eV or more had the right sign. The works were compared with those of 62 pairs, mostly from liquid drops on ceramics or glass and then raised by 28% (the median by which the solid metals' calculated surface energies exceed their liquids' measured surface tensions), and were 0.76 J/m² too high on average, most of all on nitrides, SiC and diamond, and their differences were worse than predicting none (1.04 against 0.54 J/m²). The dipole is unchecked. Where two metals' barriers were calculated to differ by 0.65 eV or more, the measured difference was typically a third of that, so a ranking of metals is the calculation's, and may not hold in real contacts. The 25 electron barriers that were calculated at 0.6 eV or less, with 1.5 eV or more for holes, were 0.5 eV too low on average. About a fifth of the library was added after this comparison: most of its magnets, ordered alloys and semimetals, every crystal of over 24 atoms, and those with Pr, Nd or a noble gas. Eleven electron barriers with those metals, seven of them Cr's, were then 0.77 eV off, or 0.43 without Cr on BN, which was 2.2 eV too low. Three more were stopped unfinished.", "properties": {"electron barrier": {"bar": "missed, with an error in a change of substrate of 0.63 eV, against a bar of 0.40 and 1.31 for predicting no change", "least_change_taken_as_resolved": "0.65 eV"}, "hole barrier": {"bar": "missed, with an error in a change of substrate of 0.80 eV, against a bar of 0.40 and 1.71 for predicting no change", "least_change_taken_as_resolved": "0.8 eV"}}, "failed": {"a barrier's change between two metals on one substrate": "an error of 0.44 eV, against a bar of 0.40 and 0.38 for predicting no change", "work of separation": "an error in a change of 1.04 J/m², against a bar of 0.45 and 0.54 for predicting no change"}}, "known_limit": "Against measurements of liquid metals on crystals with a gap, this method's works of separation did worse than predicting no change. They are those of ideal, clean faces, and can be many times the measured ones, above all on diamond, SiC and nitrides. Our DFT code often warns that a k-mesh, which is shifted off Γ, lacks the crystal's symmetry. For 107 bulk crystals with that warning, the HSE06 gaps were within 0.1 eV of VASP's. Its effect on the slabs is untested.", "warnings": ["InGa₃N₄ is a small ordered cell, which stands for a crystal whose mixed atoms are usually disordered. Its gap and band edges may differ from a random one's by a few tenths of an eV.", "Nothing tests how far the two crystals would react in time, or whether this interface could be grown. Other faces, endings or oxygen contents can give very different values."], "substrate": {"formula": "InGa3N4", "space_group": "Cm", "lattice_lengths_A": [12.058, 3.263, 5.677], "face": "(010)", "cells_in_the_ending": 1, "outer_planes_before_relaxing": "InGa₃N₄, InGa₃N₄ at 1.6 Å", "on_the_relaxed_bare_face": "each element's outermost atom lies at a depth of 0.0 Å for N, 0.1 Å for In and 0.4 Å for Ga", "hse06_gap_eV": 2.19, "r2scan_rvv10_gap_without_spin_orbit_coupling_eV": 1.36, "spin_orbit_coupling_included": true, "bare_ionisation_energy_eV": 6.17, "bare_electron_affinity_eV": 3.99}, "film": {"formula": "TiIr3", "space_group": "Pm-3m", "lattice_lengths_A": [3.841, 3.841, 3.841], "face": "(100)", "cells_in_the_ending": 1, "outer_planes_before_relaxing": "TiIr, Ir₂ at 1.9 Å", "on_the_relaxed_bare_face": "each element's outermost atom lies at a depth of 0.0 Å for Ir and 0.1 Å for Ti", "note": "The lattice lengths are the unstrained crystal's, and the bare levels the strained film's.", "bare_work_function_eV": 5.08}, "fit": "4 cells of TiIr₃(100) on 1 of InGa₃N₄(010), with [011] along [001], in 60.5 Å² and 160 atoms; the film is strained by +4.5% and −1.8% in the plane and −1.1% along its normal", "values": {"electron_barrier_eV": 0.56, "hole_barrier_eV": 1.63, "work_of_separation_J_per_m2": 3.68, "shortest_distance_across_A": 1.91, "interface_dipole_eV": 0.54}, "standard_errors": {}, "definitions": {"electron_barrier_eV": "The substrate's conduction edge less the Fermi level.", "hole_barrier_eV": "The Fermi level less the substrate's valence edge.", "work_of_separation_J_per_m2": "The energy to part the interface into two relaxed slabs, with the film still strained.", "shortest_distance_across_A": "The shortest distance between an atom of the substrate and one of the film.", "interface_dipole_eV": "How far joining raises the film's levels against the substrate's, from where a common vacuum level puts them."}, "search": ["the learned potential PET-MAD, with D3's dispersion, relaxed 32 placings of 2 pairs of endings, and has a work of separation of 3.70 J/m² for this one", "InGa₃N₄ ends, before relaxing and in one cell of its face, in InGa₃N₄, InGa₃N₄ at 1.6 Å", "TiIr₃ ends, before relaxing and in one cell of its face, in TiIr, Ir₂ at 1.9 Å", "InGa₃N₄'s indices are on its ordered cell's axes, and its (010) is the (11-20) face of its parent wurtzite"], "other_endings": ["in the same DFT with TiIr₃ ending in Ir₂, TiIr at 1.9 Å, which ranks 0.86 J/m² behind: electron barrier 0.56 eV, hole barrier 1.63 eV, dipole +0.64 eV and work of separation 2.86 J/m², with a bare work function of 5.19 eV for TiIr₃ and Ir–N nearest across (its joined cell's furthest atom, of Ir, moved 0.26 Å)"], "bonding": "shortest distance across 1.91 Å (Ti–N, the film's atom first); contacts within 1.17 times their covalent radii and 0.7 Å of both atoms' shortest: Ti–N 6.6 per nm² at 1.91–1.95 Å, Ir–Ga 5.0 per nm² at 2.44–2.45 Å, Ir–In 1.7 per nm² at 2.52 Å", "structure": {"cell_A": [[5.677, 0.0, 0.0], [0.051, 10.665, 0.0], [0.0, 0.0, 46.08]], "symbols": "In Ga Ga Ga N N N N In Ga Ga Ga N N N N In Ga Ga Ga N N N N In Ga Ga Ga N N N N In Ga Ga Ga N N N N In Ga Ga Ga N N N N In Ga Ga Ga N N N N In Ga Ga Ga N N N N In Ga Ga Ga N N N N In Ga Ga Ga N N N N In Ga Ga Ga N N N N In Ga Ga Ga N N N N In Ga Ga Ga N N N N In Ga Ga Ga N N N N Ir Ir Ti Ir Ir Ir Ti Ir Ir Ir Ti Ir Ir Ir Ti Ir Ir Ir Ti Ir Ir Ir Ti Ir Ir Ir Ti Ir Ir Ir Ti Ir Ir Ir Ti Ir Ir Ir Ti Ir Ir Ir Ti Ir Ir Ir Ti Ir", "substrate_atoms": 112, "positions_from_the_learned_potential_A": [[2.76, 5.26, 6.72], [1.18, 2.55, 7.02], [2.64, 10.59, 6.99], [1.16, 7.87, 7.07], [2.9, 3.23, 6.78], [0.99, 0.77, 6.57], [2.8, 8.75, 6.91], [0.87, 6.09, 6.73], [5.63, 0.02, 8.24], [3.83, 8.04, 8.38], [5.7, 5.36, 8.31], [3.82, 2.66, 8.36], [5.69, 8.57, 8.44], [3.92, 6.1, 8.27], [0.02, 3.35, 8.37], [3.65, 0.7, 8.39], [2.88, 5.35, 9.97], [0.97, 2.7, 10.04], [2.79, 0.01, 10.03], [0.98, 7.96, 10.05], [2.87, 3.22, 10.02], [1.02, 0.77, 9.95], [2.85, 8.67, 10.03], [0.86, 6.0, 9.99], [0.0, 0.0, 11.63], [3.82, 8.04, 11.63], [5.67, 5.35, 11.63], [3.78, 2.62, 11.63], [0.04, 8.54, 11.63], [3.91, 6.12, 11.63], [5.66, 3.35, 11.63], [3.67, 0.67, 11.63], [2.87, 5.33, 13.26], [0.95, 2.71, 13.26], [2.81, 0.02, 13.26], [0.97, 7.96, 13.26], [2.86, 3.21, 13.26], [1.05, 0.78, 13.26], [2.85, 8.68, 13.26], [0.86, 6.0, 13.26], [0.0, 0.0, 14.9], [3.82, 8.04, 14.9], [5.67, 5.35, 14.9], [3.78, 2.62, 14.9], [0.04, 8.54, 14.9], [3.91, 6.12, 14.9], [5.66, 3.35, 14.9], [3.67, 0.67, 14.9], [2.87, 5.33, 16.53], [0.95, 2.71, 16.53], [2.81, 0.02, 16.53], [0.97, 7.96, 16.53], [2.86, 3.21, 16.53], [1.05, 0.78, 16.53], [2.85, 8.68, 16.53], [0.86, 6.0, 16.53], [0.0, 0.0, 18.16], [3.82, 8.04, 18.16], [5.67, 5.35, 18.16], [3.78, 2.62, 18.16], [0.04, 8.54, 18.16], [3.91, 6.12, 18.16], [5.66, 3.35, 18.16], [3.67, 0.67, 18.16], [2.87, 5.33, 19.79], [0.95, 2.71, 19.79], [2.81, 0.02, 19.79], [0.97, 7.96, 19.79], [2.86, 3.21, 19.79], [1.05, 0.78, 19.79], [2.85, 8.68, 19.79], [0.86, 6.0, 19.79], [0.0, 0.0, 21.42], [3.82, 8.04, 21.42], [5.67, 5.35, 21.42], [3.78, 2.62, 21.42], [0.04, 8.54, 21.42], [3.91, 6.12, 21.42], [5.66, 3.35, 21.42], [3.67, 0.67, 21.42], [2.87, 5.33, 23.06], [0.95, 2.71, 23.06], [2.81, 0.02, 23.06], [0.97, 7.96, 23.06], [2.86, 3.21, 23.06], [1.05, 0.78, 23.06], [2.85, 8.68, 23.06], [0.86, 6.0, 23.06], [5.72, 10.66, 24.67], [3.82, 8.03, 24.67], [5.66, 5.36, 24.67], [3.79, 2.63, 24.66], [0.04, 8.54, 24.68], [3.89, 6.11, 24.73], [5.66, 3.36, 24.67], [3.67, 0.68, 24.68], [2.85, 5.35, 26.4], [0.96, 2.73, 26.27], [2.82, 0.03, 26.31], [0.98, 7.98, 26.31], [2.84, 3.23, 26.26], [1.06, 0.8, 26.28], [2.86, 8.69, 26.28], [0.84, 6.03, 26.3], [0.08, 0.12, 27.95], [3.79, 8.12, 27.91], [0.03, 5.42, 27.93], [3.72, 2.71, 27.89], [0.08, 8.57, 27.91], [3.86, 6.12, 28.06], [5.66, 3.37, 27.84], [3.64, 0.7, 27.92], [4.8, 9.98, 39.51], [4.76, 1.99, 39.51], [3.34, 0.66, 37.72], [0.5, 0.65, 37.74], [4.8, 9.99, 35.81], [4.76, 1.99, 35.81], [3.35, 0.65, 33.91], [0.45, 0.66, 33.91], [4.79, 9.97, 31.94], [4.71, 1.99, 31.94], [3.4, 0.63, 29.86], [0.62, 0.66, 30.35], [4.78, 4.65, 39.51], [4.79, 7.32, 39.51], [3.36, 5.99, 37.72], [0.52, 5.99, 37.74], [4.77, 4.65, 35.81], [4.79, 7.32, 35.81], [3.36, 5.98, 33.9], [0.47, 6.0, 33.91], [4.77, 4.64, 31.94], [4.8, 7.31, 31.9], [3.45, 5.97, 29.94], [0.65, 5.91, 30.23], [1.92, 1.99, 39.51], [1.94, 4.66, 39.51], [0.51, 3.32, 37.72], [3.35, 3.32, 37.74], [1.92, 1.99, 35.81], [1.93, 4.65, 35.81], [0.49, 3.32, 33.91], [3.39, 3.33, 33.94], [1.96, 2.0, 32.1], [1.93, 4.65, 32.1], [0.29, 3.26, 29.77], [3.18, 3.32, 30.2], [1.95, 7.32, 39.51], [1.96, 9.99, 39.51], [0.54, 8.65, 37.72], [3.37, 8.65, 37.74], [1.95, 7.32, 35.81], [1.96, 9.99, 35.81], [0.52, 8.66, 33.91], [3.42, 8.64, 33.92], [1.96, 7.32, 32.05], [1.97, 9.98, 32.11], [0.41, 8.56, 29.85], [3.25, 8.67, 30.22]], "relaxed_positions_A": [[2.76, 5.26, 6.72], [1.18, 2.55, 7.02], [2.64, 10.59, 6.99], [1.16, 7.87, 7.07], [2.9, 3.23, 6.78], [0.99, 0.77, 6.57], [2.8, 8.75, 6.91], [0.87, 6.09, 6.73], [5.63, 0.02, 8.24], [3.83, 8.04, 8.38], [5.7, 5.36, 8.31], [3.82, 2.66, 8.36], [5.69, 8.57, 8.44], [3.92, 6.1, 8.27], [0.02, 3.35, 8.37], [3.65, 0.7, 8.39], [2.88, 5.35, 9.97], [0.97, 2.7, 10.04], [2.79, 0.01, 10.03], [0.98, 7.96, 10.05], [2.87, 3.22, 10.02], [1.02, 0.77, 9.95], [2.85, 8.67, 10.03], [0.86, 6.0, 9.99], [0.0, 0.0, 11.63], [3.82, 8.04, 11.63], [5.67, 5.35, 11.63], [3.78, 2.62, 11.63], [0.04, 8.54, 11.63], [3.91, 6.12, 11.63], [5.66, 3.35, 11.63], [3.67, 0.67, 11.63], [2.87, 5.33, 13.26], [0.95, 2.71, 13.26], [2.81, 0.02, 13.26], [0.97, 7.96, 13.26], [2.86, 3.21, 13.26], [1.05, 0.78, 13.26], [2.85, 8.68, 13.26], [0.86, 6.0, 13.26], [0.0, 0.0, 14.9], [3.82, 8.04, 14.9], [5.67, 5.35, 14.9], [3.78, 2.62, 14.9], [0.04, 8.54, 14.9], [3.91, 6.12, 14.9], [5.66, 3.35, 14.9], [3.67, 0.67, 14.9], [2.87, 5.33, 16.53], [0.95, 2.71, 16.53], [2.81, 0.02, 16.53], [0.97, 7.96, 16.53], [2.86, 3.21, 16.53], [1.05, 0.78, 16.53], [2.85, 8.68, 16.53], [0.86, 6.0, 16.53], [0.0, 0.0, 18.16], [3.82, 8.04, 18.16], [5.67, 5.35, 18.16], [3.78, 2.62, 18.16], [0.04, 8.54, 18.16], [3.91, 6.12, 18.16], [5.66, 3.35, 18.16], [3.67, 0.67, 18.16], [2.87, 5.33, 19.79], [0.95, 2.71, 19.79], [2.81, 0.02, 19.79], [0.97, 7.96, 19.79], [2.86, 3.21, 19.79], [1.05, 0.78, 19.79], [2.85, 8.68, 19.79], [0.86, 6.0, 19.79], [0.0, 0.0, 21.42], [3.82, 8.04, 21.42], [5.67, 5.35, 21.42], [3.78, 2.62, 21.42], [0.04, 8.54, 21.42], [3.91, 6.12, 21.42], [5.66, 3.35, 21.42], [3.67, 0.67, 21.42], [2.87, 5.33, 23.06], [0.95, 2.71, 23.06], [2.81, 0.02, 23.06], [0.97, 7.96, 23.06], [2.86, 3.21, 23.06], [1.05, 0.78, 23.06], [2.85, 8.68, 23.06], [0.86, 6.0, 23.06], [5.72, 10.66, 24.68], [3.83, 8.03, 24.68], [5.66, 5.36, 24.68], [3.79, 2.63, 24.67], [0.05, 8.54, 24.68], [3.89, 6.1, 24.73], [5.66, 3.35, 24.66], [3.67, 0.68, 24.68], [2.84, 5.35, 26.4], [0.97, 2.72, 26.26], [2.81, 0.02, 26.29], [0.99, 7.97, 26.3], [2.84, 3.24, 26.26], [1.05, 0.79, 26.29], [2.86, 8.69, 26.28], [0.84, 6.03, 26.3], [0.09, 0.13, 28.0], [3.8, 8.13, 27.94], [0.04, 5.42, 27.95], [3.72, 2.72, 27.91], [0.09, 8.57, 27.91], [3.87, 6.13, 28.04], [5.66, 3.36, 27.82], [3.64, 0.7, 27.9], [4.8, 9.99, 39.54], [4.76, 1.99, 39.54], [3.34, 0.66, 37.75], [0.5, 0.66, 37.77], [4.8, 9.99, 35.84], [4.76, 1.99, 35.84], [3.35, 0.65, 33.93], [0.48, 0.66, 33.95], [4.78, 9.98, 31.99], [4.71, 2.0, 32.0], [3.35, 0.63, 29.8], [0.58, 0.68, 30.41], [4.78, 4.66, 39.54], [4.79, 7.33, 39.54], [3.37, 5.99, 37.75], [0.52, 5.99, 37.77], [4.77, 4.66, 35.84], [4.79, 7.32, 35.84], [3.38, 5.99, 33.92], [0.5, 6.0, 33.95], [4.76, 4.64, 31.99], [4.81, 7.31, 31.94], [3.42, 5.98, 29.89], [0.64, 5.9, 30.27], [1.92, 1.99, 39.54], [1.94, 4.66, 39.54], [0.51, 3.33, 37.75], [3.35, 3.32, 37.77], [1.92, 1.99, 35.84], [1.94, 4.66, 35.84], [0.49, 3.32, 33.93], [3.36, 3.33, 33.98], [1.96, 2.01, 32.1], [1.95, 4.65, 32.11], [0.28, 3.24, 29.74], [3.22, 3.32, 30.24], [1.95, 7.32, 39.54], [1.96, 9.99, 39.54], [0.54, 8.66, 37.75], [3.37, 8.66, 37.77], [1.95, 7.32, 35.84], [1.96, 9.99, 35.84], [0.52, 8.66, 33.93], [3.4, 8.65, 33.96], [1.95, 7.32, 32.06], [1.98, 9.98, 32.1], [0.5, 8.53, 29.81], [3.28, 8.67, 30.27]], "largest_force_eV_per_A": 0.048}, "run_times": ["structure search with the learned potential PET-MAD and D3 (160 atoms): 371 s on 16 vCPUs (AMD EPYC).", "r²SCAN+rVV10 potentials and edges of a bulk crystal in our DFT code (8 atoms): 13 s on 16 vCPUs (AMD EPYC).", "HSE06 band edges of a bulk crystal in our DFT code (8 atoms): 9 s on 16 vCPUs (Intel Xeon).", "r²SCAN+rVV10 relaxation of a slab in our DFT code, 5 runs (48 to 160 atoms): 60 to 546 s each on 16 vCPUs (AMD EPYC).", "r²SCAN+rVV10 single point of a slab in our DFT code, 2 runs (160 atoms): 293 to 322 s each on 60 vCPUs (AMD EPYC, Intel Xeon).", "r²SCAN+rVV10 single point of a slab in our DFT code, 3 runs (48 to 112 atoms): 49 to 163 s each on 16 vCPUs (AMD EPYC)."]}